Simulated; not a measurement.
{"title": "A radical breaks one of a surface atom's bonds (the etchant: H; the surface: α-cristobalite SiO₂(101) with 4.9 single silanols per nm²; the site: 1; the bond: to *NH (a back bond); the atom's end groups: F; the atom's bonds to the solid: 3; the atom that the radical attacks: its neighbour; the atom's replaced neighbours: 2 NH)", "sort": "a radical breaks one of a surface atom's bonds", "series": [{"series": "A radical breaks one of a surface atom's bonds (the etchant: H; the surface: α-cristobalite SiO₂(101) with 4.9 single silanols per nm²; the site: 1; the atom's end groups: F; the atom's bonds to the solid: 3; the atom that the radical attacks: its neighbour; the atom's replaced neighbours: 2 NH; the kind of bond: one to the solid)", "what_changes": "the bond", "here": "to *NH (a back bond)"}, {"series": "A radical breaks one of a surface atom's bonds (the etchant: H; the surface: α-cristobalite SiO₂(101) with 4.9 single silanols per nm²; the site: 1; the bond: to *NH (a back bond); the atom's end groups: F; the atom's bonds to the solid: 3; the atom's replaced neighbours: 2 NH)", "what_changes": "the atom that the radical attacks", "here": "its neighbour"}, {"series": "A radical breaks one of a surface atom's bonds (the etchant: H; the surface: α-cristobalite SiO₂(101) with 4.9 single silanols per nm²; the site: 1; the atom's end groups: F; the atom's bonds to the solid: 3; the atom that the radical attacks: its neighbour; the kind of bond: one to the solid)", "what_changes": "the atom's replaced neighbours, and where an atom has unlike bonds the one that breaks", "here": "2 NH, bond to *NH (a back bond)"}], "method": "The structures were to be converged with r²SCAN+rVV10 on a slab, in the DFT code, after any search for them with a learned potential.", "no_result": "The search hadn't ended after 540 DFT calculations. Nor did the potential find a product that holds together.", "run_times": ["relaxations with the learned potential PET-MAD and D3(BJ) (113 atoms): 68 s on 8 vCPUs (AMD EPYC).", "r²SCAN+rVV10 relaxation, with the learned potential PET-MAD choosing the steps, 3 runs (113 to 114 atoms): 52 to 252 s each on 16 vCPUs (AMD EPYC, Intel Xeon).", "r²SCAN+rVV10 single point, with a search for lower electronic states, 3 runs (113 to 114 atoms): 67 to 103 s each on 16 vCPUs (AMD EPYC, Intel Xeon).", "search for the step's paths with the learned potential PET-MAD and D3(BJ) (114 atoms): 3,185 s on 16 vCPUs (AMD EPYC).", "starts for a second search with the learned potential PET-MAD and D3(BJ) (114 atoms): 201 s on 8 vCPUs (Intel Xeon).", "searches for saddles and their ends with a learned potential, and not DFT (114 atoms): 134 s on one shared H100.", "single points on a second search's paths with the learned potential PET-MAD and D3(BJ) (114 atoms): 87 s on 4 vCPUs (Intel Xeon).", "r²SCAN+rVV10 relaxation of a molecule in the DFT code, with the learned potential PET-MAD choosing the steps (1 atoms): 28 s on 8 vCPUs (AMD EPYC).", "r²SCAN+rVV10 single point of a molecule in the DFT code, with a search for lower electronic states (1 atoms): 33 s on 8 vCPUs (AMD EPYC).", "r²SCAN+rVV10 search for saddles and their ends in the DFT code, with the learned potential PET-MAD choosing the steps (114 atoms): 10,318 s on 16 vCPUs (AMD EPYC).", "search for the lowest product with the learned potential PET-MAD and D3(BJ) (114 atoms): 259 s on 16 vCPUs (Intel Xeon).", "search for open lines to the bond with the learned potential PET-MAD and D3(BJ) (114 atoms): 376 s on 16 vCPUs (AMD EPYC).", "r²SCAN+rVV10 search for a direct attack in the DFT code, with the learned potential PET-MAD choosing the steps, 5 runs (114 atoms): 777 to 2,148 s each on 16 vCPUs (AMD EPYC, Intel Xeon)."]}